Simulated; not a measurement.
{"material": "P6₃/mmc NbSe₂(0001) on C2/c Y₂SiO₅(10-1)", "family": "metals on semiconductors and insulators", "design": {"substrate": "Y2SiO5", "film": "NbSe2", "fit": 1}, "method": "One abrupt interface between two stoichiometric slabs in vacuum, at 0 K, with the film strained to the substrate. Indices are on the axes of each space group's standard setting. Each crystal was relaxed beforehand in r²SCAN+rVV10 in VASP. The learned potential PET-MAD ranked its faces and endings, and with D3 chose the arrangement, and but for magnetic metals and some other magnets set the film's thinning and inner displacements and each slab's far face, which DFT holds as they are. r²SCAN+rVV10 in our DFT code (PAW, 480 eV, dipole correction) relaxed up to 6 Å on each side of the interface, and the same atoms of each slab alone, for up to three pairs of endings. The values are those of the pair with the highest work of separation less the cost of its two cuts, which is the potential's less what the bare slabs gain in DFT. Band edges are those of the unstrained bulk crystals in HSE06, plus any spin–orbit shift from r²SCAN in VASP, lined up by the atoms' potentials in each slab's middle, and followed to the interface along any field there.", "check_against_measurements": {"summary": "The barriers were compared with published measurements on 249 pairs, whatever face was measured and with a pair's two barriers related by its measured gap, and were 0.45 eV off for electrons and 0.53 for holes (root mean square), with the largest misses on wide gaps. Their differences between two substrates under one metal beat predicting none, though for electrons only narrowly without the gaps of over 5 eV, but those between two metals on one substrate didn't: they were 0.44 eV off against 0.38, though 70% of those measured at 0.2 eV or more had the right sign. The works were compared with those of 62 pairs, mostly from liquid drops on ceramics or glass and then raised by 28% (the median by which the solid metals' calculated surface energies exceed their liquids' measured surface tensions), and were 0.76 J/m² too high on average, most of all on nitrides, SiC and diamond, and their differences were worse than predicting none (1.04 against 0.54 J/m²). The dipole is unchecked. Where two metals' barriers were calculated to differ by 0.65 eV or more, the measured difference was typically a third of that, so a ranking of metals is the calculation's, and may not hold in real contacts. The 25 electron barriers that were calculated at 0.6 eV or less, with 1.5 eV or more for holes, were 0.5 eV too low on average. About a fifth of the library was added after this comparison: most of its magnets, ordered alloys and semimetals, every crystal of over 24 atoms, and those with Pr, Nd or a noble gas. Eleven electron barriers with those metals, seven of them Cr's, were then 0.77 eV off, or 0.43 without Cr on BN, which was 2.2 eV too low. Three more were stopped unfinished.", "properties": {"electron barrier": {"bar": "missed, with an error in a change of substrate of 0.63 eV, against a bar of 0.40 and 1.31 for predicting no change", "least_change_taken_as_resolved": "0.65 eV"}, "hole barrier": {"bar": "missed, with an error in a change of substrate of 0.80 eV, against a bar of 0.40 and 1.71 for predicting no change", "least_change_taken_as_resolved": "0.8 eV"}}, "failed": {"a barrier's change between two metals on one substrate": "an error of 0.44 eV, against a bar of 0.40 and 0.38 for predicting no change", "work of separation": "an error in a change of 1.04 J/m², against a bar of 0.45 and 0.54 for predicting no change"}}, "known_limit": "Against measurements of liquid metals on crystals with a gap, this method's works of separation did worse than predicting no change. They are those of ideal, clean faces, and can be many times the measured ones, above all on diamond, SiC and nitrides. Our DFT code often warns that a k-mesh, which is shifted off Γ, lacks the crystal's symmetry. For 107 bulk crystals with that warning, the HSE06 gaps were within 0.1 eV of VASP's. Its effect on the slabs is untested.", "warnings": ["Only those faces of Y₂SiO₅ that have small cells were tried, so it may have one of lower energy.", "Nothing tests how far the two crystals would react in time, or whether this interface could be grown. Other faces, endings or oxygen contents can give very different values."], "substrate": {"formula": "Y2SiO5", "space_group": "C2/c", "lattice_lengths_A": [14.412, 6.704, 10.377], "face": "(10-1)", "cells_in_the_ending": 1, "outer_planes_before_relaxing": "O₄, Y₂ at 0.4 Å, Si₂O₂ at 1.0 Å, Y₂O₂ at 1.7 Å", "on_the_relaxed_bare_face": "each element's outermost atom lies at a depth of 0.0 Å for O, 0.7 Å for Y and 0.8 Å for Si", "hse06_gap_eV": 6.56, "r2scan_rvv10_gap_without_spin_orbit_coupling_eV": 5.42, "spin_orbit_coupling_included": true, "bare_ionisation_energy_eV": 8.18, "bare_electron_affinity_eV": 1.62}, "film": {"formula": "NbSe2", "space_group": "P6_3/mmc", "lattice_lengths_A": [3.467, 3.467, 12.687], "face": "(0001)", "cells_in_the_ending": 1, "outer_planes_before_relaxing": "Se, Nb at 1.7 Å", "on_the_relaxed_bare_face": "each element's outermost atom lies at a depth of 0.0 Å for Se and 1.7 Å for Nb", "note": "The lattice lengths are the unstrained crystal's, and the bare levels the strained film's.", "bare_work_function_eV": 5.76}, "fit": "8 cells of NbSe₂(0001) on 1 of Y₂SiO₅(10-1), with [11-20] along [010], in 83.7 Å² and 176 atoms; the film is strained by +4.0% and −3.3% in the plane and +0.0% along its normal", "values": {"electron_barrier_eV": 4.74, "hole_barrier_eV": 1.82, "work_of_separation_J_per_m2": 0.37, "shortest_distance_across_A": 2.95, "interface_dipole_eV": -0.61}, "standard_errors": {}, "definitions": {"electron_barrier_eV": "The substrate's conduction edge less the Fermi level.", "hole_barrier_eV": "The Fermi level less the substrate's valence edge.", "work_of_separation_J_per_m2": "The energy to part the interface into two relaxed slabs, with the film still strained.", "shortest_distance_across_A": "The shortest distance between an atom of the substrate and one of the film.", "interface_dipole_eV": "How far joining raises the film's levels against the substrate's, from where a common vacuum level puts them."}, "search": ["the learned potential PET-MAD, with D3's dispersion, relaxed 32 placings of 2 pairs of endings, and has a work of separation of 0.53 J/m² for this one", "Y₂SiO₅ ends, before relaxing and in one cell of its face, in O₄, Y₂ at 0.4 Å, Si₂O₂ at 1.0 Å, Y₂O₂ at 1.7 Å", "NbSe₂ ends, before relaxing and in one cell of its face, in Se, Nb at 1.7 Å"], "other_endings": ["in the same DFT with Y₂SiO₅ ending in O₂, Y₂O₂ at 0.4 Å, Si₂O₂ at 1.2 Å, Y₂O₂ at 1.8 Å, which ranks 0.11 J/m² behind: electron barrier 5.01 eV, hole barrier 1.55 eV, dipole +0.14 eV and work of separation 0.38 J/m², with a bare ionisation energy of 7.17 eV for Y₂SiO₅ and Se–O nearest across (its joined cell's furthest atom, of O, moved 0.25 Å)"], "bonding": "shortest distance across 2.95 Å (Se–O, the film's atom first); contacts within 1.17 times their covalent radii and 0.7 Å of both atoms' shortest: Se–Y 4.8 per nm² at 3.30–3.36 Å", "structure": {"cell_A": [[6.704, 0.0, 0.0], [0.0, 12.488, 0.0], [0.0, 0.0, 44.8]], "symbols": "O O O O Y Y O O Si Si Y Y O O O O O O O O Y Y Si Si O O Y Y O O O O O O O O Y Y O O Si Si Y Y O O O O O O O O Y Y Si Si O O Y Y O O O O O O O O Y Y O O Si Si Y Y O O O O O O O O Y Y Si Si O O Y Y O O O O O O O O Y Y O O Si Si Y Y O O O O O O O O Y Y Si Si O O Y Y O O O O Se Nb Se Se Nb Se Se Nb Se Se Nb Se Se Nb Se Se Nb Se Se Nb Se Se Nb Se Se Nb Se Se Nb Se Se Nb Se Se Nb Se Se Nb Se Se Nb Se Se Nb Se Se Nb Se", "substrate_atoms": 128, "positions_from_the_learned_potential_A": [[1.58, 6.9, 6.9], [1.78, 0.65, 6.9], [0.39, 9.42, 6.74], [2.98, 3.18, 6.76], [1.71, 4.81, 7.46], [1.65, 11.05, 7.46], [3.74, 10.59, 7.69], [6.33, 4.35, 7.69], [0.77, 8.1, 7.6], [2.59, 1.86, 7.61], [5.97, 2.32, 8.4], [4.08, 8.55, 8.41], [1.82, 8.75, 8.73], [1.52, 2.51, 8.73], [3.91, 1.32, 8.45], [6.14, 7.56, 8.43], [6.33, 0.09, 9.09], [3.73, 6.33, 9.09], [1.38, 5.3, 9.67], [1.97, 11.54, 9.67], [4.23, 11.78, 9.5], [5.83, 5.54, 9.5], [2.75, 5.92, 10.33], [0.6, 12.17, 10.33], [5.97, 3.35, 10.29], [4.09, 9.59, 10.29], [1.71, 9.34, 10.86], [1.65, 3.1, 10.86], [3.37, 4.61, 11.07], [6.68, 10.86, 11.06], [2.44, 7.16, 11.3], [0.92, 0.92, 11.3], [4.31, 12.09, 11.82], [5.74, 5.85, 11.82], [3.34, 2.12, 12.1], [0.01, 8.36, 12.1], [4.99, 9.9, 12.3], [5.06, 3.65, 12.3], [0.65, 3.32, 12.78], [2.7, 9.57, 12.78], [3.96, 0.81, 12.85], [6.09, 7.05, 12.85], [2.5, 7.41, 13.52], [0.85, 1.17, 13.52], [5.29, 1.43, 13.59], [4.77, 7.67, 13.59], [0.44, 6.56, 13.99], [2.91, 0.32, 13.99], [2.91, 5.28, 14.19], [0.44, 11.52, 14.19], [4.77, 10.41, 14.6], [5.29, 4.16, 14.6], [0.85, 4.43, 14.67], [2.5, 10.67, 14.67], [6.09, 11.03, 15.34], [3.96, 4.79, 15.34], [2.7, 8.52, 15.41], [0.65, 2.27, 15.41], [5.06, 1.94, 15.89], [4.99, 8.19, 15.89], [0.01, 9.72, 16.08], [3.34, 3.47, 16.08], [5.72, 12.25, 16.33], [4.33, 6.0, 16.33], [0.98, 4.72, 16.92], [2.37, 10.96, 16.92], [6.7, 7.25, 17.17], [3.36, 1.0, 17.17], [1.64, 2.53, 17.36], [1.71, 8.78, 17.36], [4.0, 8.45, 17.84], [6.06, 2.2, 17.84], [0.61, 5.93, 17.91], [2.74, 12.18, 17.91], [5.86, 0.05, 18.58], [4.2, 6.29, 18.58], [1.94, 6.56, 18.66], [1.41, 0.31, 18.66], [3.79, 11.69, 19.06], [6.27, 5.44, 19.06], [6.27, 10.4, 19.26], [3.79, 4.16, 19.26], [1.41, 3.05, 19.66], [1.94, 9.29, 19.66], [4.2, 9.55, 19.73], [5.86, 3.31, 19.73], [2.74, 3.67, 20.41], [0.61, 9.91, 20.41], [6.06, 1.16, 20.48], [4.0, 7.4, 20.48], [1.71, 7.07, 20.96], [1.64, 0.82, 20.96], [3.39, 2.34, 21.08], [6.67, 8.58, 21.08], [2.39, 4.89, 21.39], [0.96, 11.13, 21.39], [4.32, 9.86, 21.97], [5.74, 3.62, 21.97], [3.28, 12.37, 22.25], [0.07, 6.12, 22.25], [5.01, 7.68, 22.46], [5.05, 1.43, 22.46], [0.7, 1.09, 22.91], [2.65, 7.34, 22.91], [3.88, 11.04, 22.99], [6.17, 4.8, 22.99], [2.56, 5.15, 23.66], [0.79, 11.39, 23.66], [5.2, 11.74, 23.7], [4.85, 5.5, 23.7], [0.53, 4.24, 24.11], [2.82, 10.49, 24.11], [3.11, 3.02, 24.07], [0.24, 9.26, 24.06], [4.58, 8.18, 24.69], [5.48, 1.93, 24.69], [1.1, 2.03, 24.81], [2.25, 8.27, 24.82], [5.92, 8.89, 25.31], [4.13, 2.65, 25.31], [2.81, 6.29, 25.51], [0.54, 0.05, 25.5], [5.15, 12.31, 25.92], [4.91, 6.06, 25.92], [0.01, 7.63, 25.98], [3.35, 1.38, 25.99], [5.5, 10.18, 26.14], [4.57, 3.94, 26.14], [0.0, 7.35, 38.06], [0.0, 9.39, 36.4], [0.0, 7.34, 34.76], [1.68, 8.48, 31.84], [0.01, 9.5, 30.16], [1.7, 8.49, 28.49], [5.03, 4.22, 38.06], [5.03, 6.27, 36.4], [5.03, 4.22, 34.76], [0.02, 5.35, 31.83], [5.04, 6.43, 30.23], [6.7, 5.35, 28.53], [3.35, 7.35, 38.06], [3.35, 9.39, 36.4], [3.35, 7.34, 34.76], [5.04, 8.48, 31.86], [3.37, 9.52, 30.19], [5.01, 8.43, 28.55], [1.68, 4.22, 38.06], [1.68, 6.27, 36.4], [1.68, 4.22, 34.76], [3.34, 5.34, 31.82], [1.67, 6.47, 30.18], [3.35, 5.35, 28.58], [0.0, 1.1, 38.06], [0.0, 3.15, 36.4], [0.0, 1.1, 34.76], [1.69, 2.24, 31.84], [0.0, 3.28, 30.19], [1.67, 2.25, 28.49], [5.03, 10.47, 38.06], [5.03, 0.03, 36.4], [5.03, 10.46, 34.76], [0.03, 11.58, 31.82], [5.04, 0.18, 30.23], [0.02, 11.6, 28.58], [3.35, 1.1, 38.06], [3.35, 3.15, 36.4], [3.35, 1.1, 34.76], [5.04, 2.23, 31.86], [3.37, 3.26, 30.16], [5.06, 2.19, 28.54], [1.68, 10.47, 38.06], [1.68, 0.03, 36.4], [1.68, 10.46, 34.76], [3.35, 11.59, 31.83], [1.7, 0.22, 30.18], [3.38, 11.59, 28.53]], "relaxed_positions_A": [[1.58, 6.9, 6.9], [1.78, 0.65, 6.9], [0.39, 9.42, 6.74], [2.98, 3.18, 6.76], [1.71, 4.81, 7.46], [1.65, 11.05, 7.46], [3.74, 10.59, 7.69], [6.33, 4.35, 7.69], [0.77, 8.1, 7.6], [2.59, 1.86, 7.61], [5.97, 2.32, 8.4], [4.08, 8.55, 8.41], [1.82, 8.75, 8.73], [1.52, 2.51, 8.73], [3.91, 1.32, 8.45], [6.14, 7.56, 8.43], [6.33, 0.09, 9.09], [3.73, 6.33, 9.09], [1.38, 5.3, 9.67], [1.97, 11.54, 9.67], [4.23, 11.78, 9.5], [5.83, 5.54, 9.5], [2.75, 5.92, 10.33], [0.6, 12.17, 10.33], [5.97, 3.35, 10.29], [4.09, 9.59, 10.29], [1.71, 9.34, 10.86], [1.65, 3.1, 10.86], [3.37, 4.61, 11.07], [6.68, 10.86, 11.06], [2.44, 7.16, 11.3], [0.92, 0.92, 11.3], [4.31, 12.09, 11.82], [5.74, 5.85, 11.82], [3.34, 2.12, 12.1], [0.01, 8.36, 12.1], [4.99, 9.9, 12.3], [5.06, 3.65, 12.3], [0.65, 3.32, 12.78], [2.7, 9.57, 12.78], [3.96, 0.81, 12.85], [6.09, 7.05, 12.85], [2.5, 7.41, 13.52], [0.85, 1.17, 13.52], [5.29, 1.43, 13.59], [4.77, 7.67, 13.59], [0.44, 6.56, 13.99], [2.91, 0.32, 13.99], [2.91, 5.28, 14.19], [0.44, 11.52, 14.19], [4.77, 10.41, 14.6], [5.29, 4.16, 14.6], [0.85, 4.43, 14.67], [2.5, 10.67, 14.67], [6.09, 11.03, 15.34], [3.96, 4.79, 15.34], [2.7, 8.52, 15.41], [0.65, 2.27, 15.41], [5.06, 1.94, 15.89], [4.99, 8.19, 15.89], [0.01, 9.72, 16.08], [3.34, 3.47, 16.08], [5.72, 12.25, 16.33], [4.33, 6.0, 16.33], [0.98, 4.72, 16.92], [2.37, 10.96, 16.92], [6.7, 7.25, 17.17], [3.36, 1.0, 17.17], [1.64, 2.53, 17.36], [1.71, 8.78, 17.36], [4.0, 8.45, 17.84], [6.06, 2.2, 17.84], [0.61, 5.93, 17.91], [2.74, 12.18, 17.91], [5.86, 0.05, 18.58], [4.2, 6.29, 18.58], [1.94, 6.56, 18.66], [1.41, 0.31, 18.66], [3.79, 11.69, 19.06], [6.27, 5.44, 19.06], [6.27, 10.4, 19.26], [3.79, 4.16, 19.26], [1.41, 3.05, 19.66], [1.94, 9.29, 19.66], [4.2, 9.55, 19.73], [5.86, 3.31, 19.73], [2.74, 3.67, 20.41], [0.61, 9.91, 20.41], [6.06, 1.16, 20.48], [4.0, 7.4, 20.48], [1.71, 7.07, 20.96], [1.64, 0.82, 20.96], [3.37, 2.35, 21.13], [6.69, 8.59, 21.13], [2.39, 4.88, 21.41], [0.96, 11.13, 21.41], [4.3, 9.84, 21.98], [5.75, 3.6, 21.98], [3.28, 12.36, 22.28], [0.07, 6.12, 22.27], [5.0, 7.66, 22.42], [5.06, 1.42, 22.42], [0.71, 1.11, 22.92], [2.65, 7.35, 22.92], [3.92, 11.04, 22.99], [6.14, 4.8, 22.99], [2.5, 5.17, 23.66], [0.85, 11.42, 23.66], [5.26, 11.72, 23.67], [4.8, 5.47, 23.67], [0.46, 4.29, 24.15], [2.89, 10.53, 24.15], [3.01, 3.07, 24.26], [0.35, 9.31, 24.26], [4.65, 8.19, 24.64], [5.41, 1.94, 24.63], [1.0, 2.08, 24.8], [2.35, 8.32, 24.8], [5.94, 8.88, 25.39], [4.12, 2.64, 25.39], [2.84, 6.33, 25.52], [0.51, 0.09, 25.52], [5.12, 12.27, 25.86], [4.94, 6.02, 25.86], [-0.08, 7.6, 26.13], [3.44, 1.36, 26.13], [5.42, 10.15, 26.23], [4.64, 3.9, 26.23], [0.01, 7.36, 38.3], [0.01, 9.41, 36.63], [0.01, 7.36, 34.99], [1.68, 8.48, 31.97], [0.01, 9.47, 30.28], [1.69, 8.49, 28.58], [5.04, 4.24, 38.3], [5.04, 6.29, 36.63], [5.04, 4.23, 34.99], [0.02, 5.35, 31.94], [5.07, 6.47, 30.31], [6.72, 5.34, 28.63], [3.36, 7.36, 38.3], [3.36, 9.41, 36.63], [3.36, 7.36, 34.99], [5.03, 8.49, 31.98], [3.35, 9.52, 30.31], [5.01, 8.48, 28.64], [1.68, 4.24, 38.3], [1.68, 6.29, 36.63], [1.68, 4.23, 34.99], [3.35, 5.35, 31.9], [1.64, 6.5, 30.28], [3.35, 5.36, 28.68], [0.01, 1.11, 38.3], [0.01, 3.16, 36.63], [0.01, 1.11, 34.99], [1.69, 2.24, 31.96], [0.0, 3.27, 30.31], [1.68, 2.25, 28.59], [5.04, 10.48, 38.3], [5.04, 0.04, 36.63], [5.04, 10.48, 34.99], [0.02, 11.59, 31.9], [5.01, 0.23, 30.31], [0.01, 11.61, 28.68], [3.36, 1.11, 38.3], [3.36, 3.16, 36.63], [3.36, 1.11, 34.99], [5.04, 2.24, 31.99], [3.37, 3.23, 30.28], [5.06, 2.24, 28.63], [1.68, 10.48, 38.3], [1.68, 0.04, 36.63], [1.68, 10.48, 34.99], [3.35, 11.59, 31.94], [1.72, 0.25, 30.28], [3.36, 11.59, 28.63]], "largest_force_eV_per_A": 0.075}, "run_times": ["structure search with the learned potential PET-MAD and D3 (176 atoms): 579 s on 16 vCPUs (AMD EPYC).", "r²SCAN+rVV10 potentials and edges of a bulk crystal in our DFT code (32 atoms): 22 s on 16 vCPUs (Intel Xeon).", "HSE06 band edges of a bulk crystal in our DFT code (32 atoms): 7 s on 60 vCPUs (AMD EPYC).", "r²SCAN+rVV10 relaxation of a slab in our DFT code, 5 runs (48 to 176 atoms): 45 to 1,160 s each on 16 vCPUs (Intel Xeon).", "r²SCAN+rVV10 single point of a slab in our DFT code, 2 runs (176 atoms): 362 to 503 s each on 60 vCPUs (Intel Xeon).", "r²SCAN+rVV10 single point of a slab in our DFT code, 3 runs (48 to 128 atoms): 48 to 277 s each on 16 vCPUs (Intel Xeon)."]}